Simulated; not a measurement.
{"film": "amorphous In–Ga–Zn oxide (In:Ga:Zn = 2:1:3)", "defect": "one added O", "series": "Added O atoms in amorphous In–Ga–Zn oxide (In:Ga:Zn = 2:1:3), from site to site", "method": "Plane-wave PAW DFT in our DFT code, at the one k-point (¼, ¼, ¼) and at the film's own fixed lattice. r²SCAN found the structures, with the middle of a smooth cutoff at 330 eV in the searches and then at 540 eV. HSE06, DD-PBE0 and HISS are single points at those structures, at 510 eV. DD-PBE0 has 1/ε∞ = 0.26 of exact exchange, by the film's calculated ε∞, and HISS is a double range-separated hybrid. An even number of electrons was relaxed without spin, and then tested for a lower magnetic state in r²SCAN, but in the hybrids only at a peroxide's saddles with a narrow gap. \"HSE06, relaxed\" is no single point, but has each structure converged again in HSE06. At each charge DFT relaxed starting structures about the site. Where a first round of those gave a form of the wanted sort, with an even number of electrons, a learned potential proposed more. The lowest form of that sort was taken, which needn't be the lowest in the cell. Where hops were searched, it then settled, step by step, into any lower minimum that it reaches with its charge kept, either over less than 0.2 eV or, if that minimum is no hop away, by a way no higher than its lowest hop. The film wasn't annealed about it. At −2 the added O is an oxide ion like the rest, and is taken to be the one that is left over when all O are matched to the perfect film's sites by the least movement. At 0 two O are bonded, as a peroxide. The first starts lay within about 3.5 Å of the chosen O, and were followed wherever they relaxed to. The charge −1, which has one hole within 4.2 Å of the added O, was searched from their forms. A single hole counts as trapped if two atoms have at least 0.45 of its spin in r²SCAN, by Hirshfeld's moments. r²SCAN tends to spread a hole, and to distort the film too little about it. It may find none where a hybrid would, and the hybrids' single points may bind one too weakly. That, or a missed form, would make the correlation energy U too low. So a hole was also relaxed in HSE06 directly, with the metals pushed back from one O near the defect, and the spin set there. It began from r²SCAN's lowest minimum, or from the form with no hole, and r²SCAN's starts may include its result. In \"HSE06, relaxed\", levels and comparisons between sites take the lower of the two forms, unless that hole went over 4.2 Å away. Where it's over 0.1 eV the lower, those comparisons leave out the other methods' values that involve this charge, as a film's means always do. They leave out those values in every method where HSE06's hole didn't stay at the defect, and r²SCAN's lies over 0.2 eV above one that spread or went elsewhere. A hop moves the defect by over 1.5 Å, or changes which anions are bonded to each other. It keeps its charge all the way, and in r²SCAN has a barrier back of at least 0.15 eV. Ways on which the charge leaves for a band weren't aimed at, and don't count. An oxide ion often moves by pushing on the next, so any O within 3 Å of it may make that move. But where the spare's own place moves no more than 1.5 Å, it's called a rearrangement, and isn't ranked among the ion's hops. A peroxide's paths were searched without spin, so a lower one on which its two holes part would be missed. A hop's barrier is r²SCAN's highest saddle over the start, with no zero-point energy or correction for images. Where it has several, those within 0.1 eV of that one were tested too, and some lower ones, as where its prefactor is large. So was every saddle at which a peroxide's bond is over 1.6 Å long, or shared with a third O, as the hybrids raise those. Its rate adds the waiting time over any of them that lengthens the wait by a quarter or more in some method. An untested one may still be the slowest. A rate is along that one way, and counts no time in any minimum but the start. A hop's end may fall further. A single hop may be undone, so these aren't the activation energies of diffusion. Climbing-image nudged elastic bands (NEBs) ran towards the likeliest neighbouring minima. A saddle was sought at each hump, and any that converged was relaxed down both sides, until saddles, or NEBs with no hump, joined the two ends, or a few rounds had run. The lowest hops found are given, with each sort of end in turn. Rates are from harmonic transition-state theory with quantum modes and no thermal expansion, times Skodje and Truhlar's tunnelling factor for a parabolic barrier. A prefactor is one saddle's rate divided by exp(−barrier/kT), so it includes the zero-point energy, which the barrier leaves out. Every method's rate has r²SCAN's prefactor, in which any other mode within 15 cm⁻¹ of zero counts as 15. The modes are the whole cell's, at the lower cutoff. Structures and charges are r²SCAN's. A way that was still unjoined after a few rounds of NEBs was dropped, unless those put it under every joined hop, in which case more were run. In, Ga and Zn count as bonded to O, F or N within 2.65, 2.35 and 2.5 Å, and to Cl within 0.35 more. Two anions are bonded within 2.1 Å, or 2.3 with Cl. A metal's count of O leaves out an added O₂. Its bond to O is broken or made if it passes that length by 0.15 Å on both sides.", "film's_making": "The film is modelled by 7 cubic, periodic and stoichiometric cells of 162 atoms, with no surface and no hydrogen of their own. A learned potential cooled each from a melt, at 10 K/ps from 1,900 to 700 K, at no pressure. 3 more of this film's cells were dropped for beginning to crystallise. r²SCAN relaxed the cells to zero pressure, though a cube keeps a shear stress of about 1 GPa, and aged them: it put a vacancy (neutral, and +2) or a proton at each O, or a hydride beside each metal atom, relaxed, undid that and relaxed again, and kept any form that was over 0.04 eV lower with no O–O or metal–metal bond. A wider search can still find lower ones. A sputtered or ALD film isn't made so, and its structure may differ.", "known_errors": "At 14 sites of seven such defects in two compositions, r²SCAN's search was repeated with about twice the starts and paths. Two, of F and Cl in an O's place, found lower starts and hadn't ended. Of the others' 14 lowest barriers, eight stayed within 0.05 eV, and six fell, by 3 to 23%, so a lower hop is often missed. Converged again in cells four times as large, in r²SCAN at the lower cutoff, 13 barriers moved by 0.06 eV (root mean square; 4% of their mean), and one of them by about 20%. Another, which moves 26 atoms, didn't converge there. At the same structures, 94 r²SCAN barriers, none of them O₂'s, differed in VASP by 0.05 eV (root mean square; 4% of their mean), and the oxide ion's by 9%. Against the RPA at the same structures, 131 barriers of F, Cl, N₂ and the oxide ion differed by 8% in r²SCAN, 4% in HSE06, 5% in DD-PBE0 and 14% in HISS (root mean squares, over their mean of 1.3 eV). But 31 of a peroxide were on average 5% under the RPA's in r²SCAN, and 28% over it in HSE06, 33% in DD-PBE0 and 55% in HISS. These defects' prefactors weren't tested, and nor was the harmonic approximation.", "lab_check": "We know of no measured barrier or rate that is surely this defect's, so these values are unchecked.", "cell": {"atoms": "In24 Ga12 Zn36 O90", "side_Å": 12.76, "film's_density_g/cm³": 6.06}, "site": "cell 7, site 161, an O that was chosen at random, apart from its cell's others", "charges": [{"charge": "−2", "start": {"it_is": "an oxide ion", "its_anions": [{"atom": "O", "its_metals_(and_how_many_O_each_has)": "Ga at 1.86 Å (4 O), Zn at 1.91 Å (4 O), Zn at 2.01 Å (4 O)", "Bader_charge_e": -1.32}]}, "other_charges'_lowest_forms,_with_electrons_at_the_conduction_edge": {"0": {"away_Å": 3.0, "over_this_start,_with_that_move_but_no_barrier_eV": {"r²SCAN": 1.38, "HSE06": 1.45, "DD-PBE0": 2.13, "HISS": 1.93, "HSE06, relaxed": 1.48}}, "−1": {"away_Å": 0.3, "over_this_start,_with_that_move_but_no_barrier_eV": {"r²SCAN": 1.03, "HSE06": 1.45, "DD-PBE0": 1.81, "HISS": 2.03, "HSE06, relaxed": 1.45}}}, "search": "22 relaxations at neighbouring places, 16 NEBs and 19 saddles, some of which may be the same", "hops": [{"hop": "the spare oxide ion moves on", "the_spare's_place_moves,_whichever_O_takes_it,_by_Å": 2.94, "saddles_on_the_way": 3, "film's_change": {"furthest_move": "O by 1.65 Å", "move_over_0.5_Å": "9 O, 1 In, 1 Ga and 1 Zn", "bonds_broken": "6 In–O, 2 Ga–O and 5 Zn–O", "bonds_made": "3 In–O, 2 Ga–O and 4 Zn–O"}, "saddle": {"its_unstable_mode_moves_most": "O", "moving_O's_metals": "Zn at 1.97 Å (5 O), Zn at 2.04 Å (4 O), In at 2.15 Å (5 O)", "atoms_within_3.5_Å_of_the_moving_O_xyz": "O 0.00 0.00 0.00; Zn 1.20 -1.50 0.45; Zn 0.99 1.39 1.12; In -1.24 -0.36 -1.72; O 2.62 0.39 0.49; In 2.02 0.80 -1.73; O 0.59 -0.47 -2.75; Ga -2.07 0.13 2.20; O -0.93 -1.20 2.67; O -2.10 1.53 -1.67; O -1.65 1.91 1.80; O 0.52 3.06 0.14; O -1.92 -2.21 -1.25; O 2.36 -2.01 -1.06; Zn -2.79 1.77 0.16; Zn -0.67 2.93 -1.42; O 0.29 -3.34 0.67; Zn 0.87 -0.46 3.28", "imaginary_wavenumber_cm⁻¹": 126}, "end": {"it_is": "an oxide ion", "its_anions": [{"atom": "O", "its_metals_(and_how_many_O_each_has)": "Ga at 1.93 Å (5 O), Zn at 1.96 Å (4 O), Zn at 1.99 Å (4 O), Zn at 2.15 Å (5 O)", "Bader_charge_e": -1.3}]}, "end_over_the_start_eV": {"r²SCAN": 0.24, "HSE06": -0.14, "DD-PBE0": -0.15, "HISS": -0.5, "HSE06, relaxed": -0.12}, "barrier_eV": {"r²SCAN": 0.39, "HSE06": 0.39, "DD-PBE0": 0.39, "HISS": 0.42, "HSE06, relaxed": 0.41}, "barrier's_range_across_methods": {"eV": 0.03, "percent_of_their_mean": 7}, "zero-point_change_eV": -0.01, "rates": {"100 °C": {"prefactor_THz": 5.3, "log10_of_the_rate_per_second": {"r²SCAN": 7.5, "HSE06": 7.5, "DD-PBE0": 7.4, "HISS": 7.1, "HSE06, relaxed": 7.2}, "range_in_decades": 0.4}, "250 °C": {"prefactor_THz": 5.2, "log10_of_the_rate_per_second": {"r²SCAN": 9.0, "HSE06": 9.0, "DD-PBE0": 8.9, "HISS": 8.7, "HSE06, relaxed": 8.8}, "range_in_decades": 0.3}, "400 °C": {"prefactor_THz": 5.1, "log10_of_the_rate_per_second": {"r²SCAN": 9.8, "HSE06": 9.8, "DD-PBE0": 9.8, "HISS": 9.6, "HSE06, relaxed": 9.7}, "range_in_decades": 0.2}}}, {"hop": "the spare oxide ion moves on", "the_spare's_place_moves,_whichever_O_takes_it,_by_Å": 5.65, "saddles_on_the_way": 1, "film's_change": {"furthest_move": "O by 1.71 Å", "move_over_0.5_Å": "6 O, 2 In, 1 Ga and 2 Zn", "bonds_broken": "2 In–O, 1 Ga–O and 4 Zn–O", "bonds_made": "3 In–O and 4 Zn–O"}, "saddle": {"its_unstable_mode_moves_most": "O", "moving_O's_metals": "Ga at 1.82 Å (4 O), Zn at 1.85 Å (4 O), Zn at 2.36 Å (5 O)", "atoms_within_3.5_Å_of_the_moving_O_xyz": "O 0.00 0.00 0.00; Ga 0.21 -0.80 1.62; Zn 0.88 1.63 0.06; Zn 1.87 -1.06 -0.97; O 1.11 -2.17 0.74; Zn -2.22 -1.28 0.09; O 0.17 2.01 -1.81; O -1.23 -2.01 -1.42; O -2.84 0.47 -0.50; O -1.45 -1.59 2.01; In -1.72 1.11 -2.20; O 2.80 1.13 -0.15; O 0.70 0.31 3.01; Ga -0.02 -3.19 -0.63; O 0.73 2.94 1.43", "imaginary_wavenumber_cm⁻¹": 119}, "end": {"it_is": "an oxide ion", "its_anions": [{"atom": "O", "its_metals_(and_how_many_O_each_has)": "Zn at 1.94 Å (4 O), Zn at 1.98 Å (4 O), Zn at 2.02 Å (5 O), In at 2.14 Å (7 O)", "Bader_charge_e": -1.27}]}, "end_over_the_start_eV": {"r²SCAN": 0.13, "HSE06": -0.01, "DD-PBE0": -0.02, "HISS": -0.26, "HSE06, relaxed": 0.0}, "barrier_eV": {"r²SCAN": 0.84, "HSE06": 0.74, "DD-PBE0": 0.74, "HISS": 0.65, "HSE06, relaxed": 0.74}, "barrier's_range_across_methods": {"eV": 0.19, "percent_of_their_mean": 25}, "zero-point_change_eV": 0.05, "rates": {"100 °C": {"prefactor_THz": 0.94, "log10_of_the_rate_per_second": {"r²SCAN": 0.6, "HSE06": 2.0, "DD-PBE0": 2.0, "HISS": 3.1, "HSE06, relaxed": 1.9}, "range_in_decades": 2.5}, "250 °C": {"prefactor_THz": 1.2, "log10_of_the_rate_per_second": {"r²SCAN": 4.0, "HSE06": 4.9, "DD-PBE0": 5.0, "HISS": 5.8, "HSE06, relaxed": 4.9}, "range_in_decades": 1.8}, "400 °C": {"prefactor_THz": 1.4, "log10_of_the_rate_per_second": {"r²SCAN": 5.9, "HSE06": 6.6, "DD-PBE0": 6.6, "HISS": 7.2, "HSE06, relaxed": 6.6}, "range_in_decades": 1.4}}}], "barriers_of_the_other_hops_that_were_found,_in_r²SCAN_at_the_lower_cutoff_eV": [0.86, 1.52, 1.53, 1.74]}, {"charge": "0", "start": {"it_is": "a peroxide ion", "bonds": ["O–O at 1.486 Å"], "its_anions": [{"atom": "O", "its_metals_(and_how_many_O_each_has)": "Zn at 1.95 Å (4 O), Zn at 1.97 Å (5 O), Zn at 2.43 Å (5 O)", "Bader_charge_e": -0.72}, {"atom": "O", "its_metals_(and_how_many_O_each_has)": "Zn at 1.95 Å (5 O), In at 2.22 Å (6 O)", "Bader_charge_e": -0.69}]}, "other_charges'_lowest_forms,_with_electrons_at_the_conduction_edge": {"−1": {"away_Å": 2.9, "over_this_start,_with_that_move_but_no_barrier_eV": {"r²SCAN": -0.35, "HSE06": -0.01, "DD-PBE0": -0.32, "HISS": 0.1, "HSE06, relaxed": -0.03}}, "−2": {"away_Å": 3.0, "over_this_start,_with_that_move_but_no_barrier_eV": {"r²SCAN": -1.38, "HSE06": -1.45, "DD-PBE0": -2.13, "HISS": -1.93, "HSE06, relaxed": -1.48}}}, "search": "36 relaxations at neighbouring places, 16 NEBs and 18 saddles, some of which may be the same", "hops": [{"hop": "the O–O bond passes to another pair of O", "saddles_on_the_way": 2, "film's_change": {"furthest_move": "O by 1.72 Å", "move_over_0.5_Å": "2 O", "bonds_broken": "1 Zn–O", "bonds_made": "1 Zn–O"}, "saddle": {"its_unstable_mode_moves_most": "O", "bonds": ["O–O at 1.962 Å", "O–O at 1.826 Å"], "its_anions": [{"atom": "O", "its_metals_(and_how_many_O_each_has)": "Zn at 1.90 Å (4 O), Zn at 1.93 Å (4 O), In at 2.26 Å (7 O)", "Bader_charge_e": -1.07}, {"atom": "O", "its_metals_(and_how_many_O_each_has)": "In at 2.13 Å (5 O), In at 2.19 Å (6 O), In at 2.21 Å (6 O), Zn at 2.38 Å (5 O)", "Bader_charge_e": -1.03}, {"atom": "O", "its_metals_(and_how_many_O_each_has)": "Zn at 1.96 Å (5 O), In at 2.51 Å (7 O)", "Bader_charge_e": -0.64}], "moving_O's_metals": "Zn at 1.96 Å (5 O), In at 2.51 Å (7 O)", "atoms_within_3.5_Å_of_the_moving_O_xyz": "O 0.00 0.00 0.00; O -0.33 1.31 1.23; O 0.79 -1.34 -1.19; Zn -0.13 -1.02 1.67; In 2.49 -0.29 -0.14; O 1.89 -0.59 1.94; Zn -0.31 -0.88 -2.67; O 2.20 1.93 0.19; In 0.36 2.96 -0.06; Zn 0.07 -3.01 -0.54; Zn -1.52 1.51 -2.25; In 1.58 1.60 2.27; O -2.38 -0.67 -2.06; O -0.53 -2.97 1.32; O 0.01 2.77 -2.09", "imaginary_wavenumber_cm⁻¹": 329}, "end": {"it_is": "a peroxide ion", "bonds": ["O–O at 1.484 Å"], "its_anions": [{"atom": "O", "its_metals_(and_how_many_O_each_has)": "In at 2.18 Å (5 O), In at 2.23 Å (6 O), In at 2.43 Å (6 O), Zn at 2.49 Å (5 O)", "Bader_charge_e": -0.77}, {"atom": "O", "its_metals_(and_how_many_O_each_has)": "Zn at 1.96 Å (5 O), In at 2.52 Å (6 O)", "Bader_charge_e": -0.65}]}, "end_over_the_start_eV": {"r²SCAN": 0.39, "HSE06": 0.46, "DD-PBE0": 0.47, "HISS": 0.56, "HSE06, relaxed": 0.46}, "barrier_eV": {"r²SCAN": 1.08, "HSE06": 1.44, "DD-PBE0": 1.47, "HISS": 1.8, "HSE06, relaxed": 1.46}, "barrier's_range_across_methods": {"eV": 0.71, "percent_of_their_mean": 49}, "zero-point_change_eV": -0.06, "rates": {"100 °C": {"prefactor_THz": 20.0, "log10_of_the_rate_per_second": {"r²SCAN": -1.3, "HSE06": -6.2, "DD-PBE0": -6.6, "HISS": -11.0, "HSE06, relaxed": -6.4}, "range_in_decades": 9.7}, "250 °C": {"prefactor_THz": 15.0, "log10_of_the_rate_per_second": {"r²SCAN": 2.7, "HSE06": -0.7, "DD-PBE0": -1.0, "HISS": -4.1, "HSE06, relaxed": -0.9}, "range_in_decades": 6.9}, "400 °C": {"prefactor_THz": 13.0, "log10_of_the_rate_per_second": {"r²SCAN": 5.0, "HSE06": 2.3, "DD-PBE0": 2.1, "HISS": -0.3, "HSE06, relaxed": 2.2}, "range_in_decades": 5.4}}}], "barriers_of_the_other_hops_that_were_found,_in_r²SCAN_at_the_lower_cutoff_eV": [1.18, 1.36, 1.61, 1.65, 1.69, 2.09, 2.09], "notes": ["In r²SCAN, HSE06, DD-PBE0, HISS and relaxed HSE06, another charge's lowest form lies under the top of every hop that was found, so it may sooner change its charge in a film that has free electrons. Doing so in place may take more."]}], "note_on_the_runs": "A run of rough relaxations has up to four, with the time of all and the steps of the longest.", "run_times": ["rough r²SCAN relaxations of a search, in our DFT code, 15 runs (163 atoms): 646 to 4,419 s each on 4 vCPUs (Intel Xeon).", "rough r²SCAN bands, with their saddles and descents, in our DFT code, 32 runs (163 atoms): 236 to 4,437 s each on 4 vCPUs (AMD EPYC, AMD EPYC 9755, Intel Xeon).", "r²SCAN saddle search and single point, in our DFT code, 3 runs (163 atoms): 307 to 504 s each on 8 vCPUs (AMD EPYC 9755, Intel Xeon 6975P-C).", "single points in HSE06, DD-PBE0, HISS, with the search for lower states, in our DFT code, 6 runs (163 atoms): 41 to 63 s each on one H100.", "HSE06 saddle search and single point, in our DFT code, 3 runs (163 atoms): 27 to 40 s each on one H100.", "r²SCAN relaxation and single point, in our DFT code, 3 runs (163 atoms): 241 to 277 s each on 8 vCPUs (AMD EPYC 9755, Intel Xeon 6975P-C).", "HSE06 relaxation and single point, in our DFT code, 3 runs (163 atoms): 21 to 30 s each on one H100.", "the whole cell's rough r²SCAN force constants, by finite differences, in our DFT code, 5 runs (163 atoms): 167 to 193 s each on one H100."]}